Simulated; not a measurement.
{"property": "nucleation of a metal on a surface: a small cluster", "metal": "Ti", "atoms": 3, "substrate": "Ru(0001), with a full layer of H in fcc hollows", "series": ["Ti clusters on Ru(0001), with a full layer of H in fcc hollows, by the number of atoms", "Clusters of 3 atoms on Ru(0001), with a full layer of H in fcc hollows, by the metal", "Clusters of 3 Ti atoms, by the substrate"], "slab": "The slab was cut from the bulk crystal, with 4 atomic layers. The lowest 2 are held at the bulk's places. Its cell has 80 atoms.", "method": "Plane-wave PAW DFT, with a dipole correction, a 3×3 k-mesh and 0.15 eV of Gaussian smearing, from which the energies are extrapolated to none. r²SCAN+rVV10 (cutoff 510 eV) chose the structures. RPBE (510 eV) and PBEsol (510 eV) relaxed those again wherever they give a value, with no wider search. All are on r²SCAN+rVV10's lattice. In the DFT code each final energy had a search for lower electronic states with collinear spins, which doesn't try every magnetic order. There is no spin–orbit, zero-point or thermal term, and no vibrations were calculated. The free atom is in each method's lowest state, which needn't be the real atom's.", "search": "The learned potentials PET-MAD-S v1.6.0 and PET-OMat-S v1.0.0 (with D3) and a third one relaxed 530 random, grown and altered starts, and any that split or came within 4.3 Å of its periodic image was dropped. r²SCAN+rVV10 at 450 eV on a 2×2 k-mesh shifted off Γ began to relax 8 of their low structures, and went on with 4, of which 2 had the full settings. A potential also chose some of the relaxations' steps, but every structure here ends on DFT's own forces (at most 0.06 eV/Å, or 0.08 in the other relaxed methods).", "definitions": "On the learned potentials most of this metal's clusters break bonds of this surface, so flat and heaped ones aren't compared. The energies are of the lowest structure that was met by relaxing clusters onto the surface, and include any reaction, so the binding against free atoms is only a lower bound. A positive binding is a gain.", "known_errors": "This method missed our own marks against measurements. In r²SCAN+rVV10, dimers' binding on metals had a median error of 47% (0.09 eV; always guessing the measured median gives 34%), too strong in 6 of 14, with the right sign in 10 of 11 changes over 0.1 eV. Lone atoms' binding, nearly all on metals, had a median error of 26% (0.53 eV; always guessing the measured median gives 15%), too strong in 21 of 26, with the right sign in 48 of 62 changes over 0.1 eV. Whether the flat cluster of six is the lower gave the observed wetting in 50 of 59 pairs, and wrongly said 'wets' in 9 and 'does not wet' in 0, while guessing that metals alone are wetted gets 50. No nitride, silica or passivated face was among these. A search of twice the effort from another seed, on 5 random pairs of this sort, ended over 0.1 eV lower for 3 of 10 structures and as much higher for 1 (by at most 0.6 eV, or 4% of that one's binding against free atoms).", "doubts": ["Some of these results are doubtful; see the notes after them."], "energies_eV": {"binding per atom, against lone adatoms": {"r²SCAN+rVV10": 0.53, "RPBE": 0.54, "PBEsol": 0.39}, "energy per atom over the bulk metal": {"r²SCAN+rVV10": -0.58, "RPBE": -0.41, "PBEsol": -0.31}, "binding per atom, against free atoms": {"r²SCAN+rVV10": 5.46, "RPBE": 5.23, "PBEsol": 6.13}}, "agreement_on_the_sign": {"binding per atom, against lone adatoms": "all 3 methods agree"}, "structures_in_r²SCAN+rVV10": {"surface_cell_ang": [[10.79, 0.0], [-5.39, 9.34]], "lowest": {"shape": "a line", "distances_between_neighbours_ang": [2.85, 2.85], "each_atom's_nearest_in_the_slab_ang": ["H 1.90, H 1.97, H 2.00, H 2.04, Ru 2.33, Ru 2.36, Ru 2.67", "H 1.91, H 1.91, H 2.01, H 2.16, Ru 2.30, Ru 2.48", "H 1.89, H 1.96, Ru 2.27, Ru 2.39"], "heights_over_the_clean_slab's_highest_atom_but_H_ang": [1.88, 1.98, 1.88], "slab_bonds_parted": {"H–Ru": 13}, "largest_move_of_a_slab_atom_but_H_ang": 0.15, "bader_charge_e": 4.41, "atoms'_Hirshfeld_moments_muB": [0.0, 0.0, 0.0], "moment_of_the_cell_muB": 0.0, "work_function_eV": 3.93, "binding_within_the_cluster_lifted_off_and_frozen_eV": 2.35, "binding_of_that_frozen_cluster_to_the_slab_eV": 14.03, "distance_to_its_periodic_image_ang": 5.1, "atoms_from_its_middle_ang": ["Ti -1.33 2.52 -0.03", "Ti -0.07 -0.04 0.07", "Ti 1.40 -2.48 -0.03"], "nearest_slab_atoms_ang": ["H 0.50 -1.43 1.25", "H -1.02 1.14 1.22", "H 1.40 -4.44 -0.12", "H -0.73 4.39 -0.19", "H 0.60 2.00 -0.20", "H 1.90 -0.34 -0.20", "H -2.72 3.72 -0.92", "Ru 0.01 -2.46 -1.83", "Ru -1.34 -0.15 -1.85", "Ru -2.69 2.15 -1.89", "Ru 0.13 2.12 -1.84", "Ru 2.81 -2.49 -1.96", "Ru 1.49 -0.20 -1.85", "Ru -1.24 4.53 -1.79", "H 3.98 -3.15 -0.80", "H -2.62 -0.90 -0.81", "Ru 1.36 -4.76 -1.78", "H -1.29 -3.24 -0.82", "H -3.97 1.43 -0.82"]}}, "lone_adatom": {"binding_against_the_free_atom_eV": {"r²SCAN+rVV10": 4.93, "RPBE": 4.68, "PBEsol": 5.74}, "in_r²SCAN+rVV10": {"each_atom's_nearest_in_the_slab_ang": ["H 2.02, H 2.03, H 2.14, Ru 2.25, Ru 2.33"], "heights_over_the_clean_slab's_highest_atom_but_H_ang": [1.76], "slab_bonds_parted": {"H–Ru": 3}, "largest_move_of_a_slab_atom_but_H_ang": 0.19, "bader_charge_e": 1.35, "atoms'_Hirshfeld_moments_muB": [0.0], "moment_of_the_cell_muB": 0.0, "work_function_eV": 4.08}}, "free_atom's_unpaired_electrons": {"r²SCAN+rVV10": 4.0, "RPBE": 3.7, "PBEsol": 4.0}, "bulk_metal_cohesive_energy_eV": {"r²SCAN+rVV10": 4.88, "RPBE": 4.81, "PBEsol": 5.82}, "clean_slab_in_r²SCAN+rVV10": {"work_function_eV": 5.06}, "other_runs": "Those of the lone adatom, the clean slab and the other references are in this pair's record of two atoms, and each smaller cluster's in its own.", "notes_on_the_results": {"doubts": ["On the learned potentials, bonds of the slab parted under 75% of the clusters of four that were let down on it. Such structures are many, so a lower one may well have been missed, for the lone adatom too."]}, "run_times": ["relaxations with a learned potential, and not DFT, 2 runs (83 atoms): 13 to 16 s each on one shared H100.", "search for a cluster's structures on the learned potential PET-MAD-S v1.6.0 (83 atoms): 1,599 s on 8 vCPUs (AMD EPYC).", "search for a cluster's structures on the learned potential PET-OMat-S v1.0.0 (83 atoms): 463 s on 8 vCPUs (Intel Xeon).", "r²SCAN+rVV10 points of a first look at a cluster, in the DFT code, 3 runs (83 atoms): 234 to 315 s each on 8 vCPUs (AMD EPYC, Intel Xeon).", "r²SCAN+rVV10 points of a first look at a cluster (first steps chosen on PET-OMat-S v1.0.0, corrected to them), in the DFT code, 2 runs (83 atoms): 279 to 326 s each on 8 vCPUs (AMD EPYC, AMD EPYC 9755).", "r²SCAN+rVV10 points of a first look at a cluster (first steps chosen on PET-MAD-S v1.6.0, corrected to them), in the DFT code, 3 runs (83 atoms): 239 to 779 s each on 8 vCPUs (AMD EPYC, Intel Xeon).", "r²SCAN+rVV10 points that relax a cluster (first steps chosen on PET-MAD-S v1.6.0, corrected to them), in the DFT code (83 atoms): 133 s on 8 vCPUs (AMD EPYC).", "r²SCAN+rVV10 points that relax a cluster, with the search for lower states, in the DFT code, 2 runs (83 atoms): 792 to 2,707 s each on 16 vCPUs (AMD EPYC, Intel Xeon).", "RPBE points that relax a cluster, with the search for lower states, in the DFT code (83 atoms): 1,332 s on 16 vCPUs (Intel Xeon).", "PBEsol points that relax a cluster, with the search for lower states, in the DFT code (83 atoms): 844 s on 16 vCPUs (Intel Xeon).", "r²SCAN+rVV10 single points of a cluster lifted off its slab, with the search for lower states, in the DFT code (3 atoms): 783 s on 8 vCPUs (AMD EPYC)."]}